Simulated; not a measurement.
{"title": "Ti dissolved in ordered Ta₄N₃", "series": ["Guests in ordered Ta₄N₃, between the sites", "Guests in ordered Ta₄N₃, on the Ta site", "Ti in conducting nitrides, between the sites", "Ti in conducting nitrides, on a metal's site"], "method": "Plane-wave PAW DFT in our DFT code, in a neutral periodic cell of the ideal crystal, of fixed size, at 0 K, with no zero-point energy or spin–orbit coupling. The learned potential PET-MAD-S 1.6 proposed starting structures, and gives none of the values. r²SCAN relaxed them with quicker settings: a 2×2×2 k-mesh, a smearing of 0.2 eV, coarser grids, larger cores for a host's late metals, and plane waves that fade out around 390 eV. r²SCAN's energies are single points at those structures, on a 6×6×6 mesh (interpolated from a coarser one) with that cutoff at 510 eV and a search for lower electronic and magnetic states, and are extrapolated from a smearing of 0.1 eV to none. PBEsol, RPBE and optB86b-vdW gave single points on the coarse mesh, with spin only where r²SCAN has moments and with those structures stretched to each one's own lattice, and take r²SCAN's correction for the mesh. Tantalum has 13 valence electrons.", "definitions": "A solution energy is that of putting one guest atom in the crystal, and is positive where that costs energy. The guest comes from hexagonal close-packed Ti. A removed host atom joins its own pure element (body-centred cubic Ta; N₂ gas), so energies for different sites aren't for one equilibrium. A relaxation volume is by how much the defect would swell the crystal at a fixed shape (which the bulk modulus also assumes), from the cell's pressure. The strain energy is roughly what that swelling would take off the solution energy, and hasn't been taken off.", "known_errors": "These solution energies haven't been checked against measurements. In tests, a final mesh 1.6 times as dense moved 9 solution energies by 0.03 eV on average (0.9% of their size, and 0.06 eV at most). Cells of twice the size moved 15 solution energies by 0.05 eV on average (1.4% of their size, and 0.19 eV at most). VASP in our DFT code's place moved 9 solution energies by 0.01 eV on average (0.3% of their size, and 0.03 eV at most).", "host": {"name": "ordered Ta₄N₃", "structure": "Nb₄N₃ type, which is rock salt with ordered vacancies on a quarter of the nitrogen sites", "space_group": "I4/mmm (139)", "r²SCAN lattice constants, Å": [4.381, 4.381, 8.578], "r²SCAN bulk modulus, GPa": 324, "supercell": "112 sites, at least 12.26 Å from their images", "formation energy, eV per atom": {"r²SCAN": -1.06, "PBEsol": -1.1, "RPBE": -0.75, "optB86b-vdW": -1.09}, "r²SCAN mean Bader charges, e": {"Ta": 1.41, "N": -1.89}}, "sites": {"on the Ta site": {"solution energy, eV": {"against pure Ta": {"r²SCAN": -1.49, "PBEsol": -1.4, "RPBE": -1.4, "optB86b-vdW": -1.43}}, "agreement": "r²SCAN, PBEsol, RPBE and optB86b-vdW put it from -1.49 to -1.40 eV, a spread of 6% of r²SCAN's value.", "in r²SCAN": {"guest's nearest atoms' distances, Å": {"N": [2.16, 2.16, 2.16, 2.16, 2.22]}, "guest's Bader charge, e": 1.57, "guest's Bader volume, Å³": 9.0, "guest's moment, μB": 0.0, "relaxation volume, Å³": -1.7, "those distances in the perfect crystal, Å": {"N": [2.2, 2.2, 2.2, 2.2, 2.3]}, "guest's distance from the site, Å": 0.1, "largest move of a host atom, Å": 0.04, "strain energy of the fixed cell, eV": 0.0, "atoms around the guest (x y z from it, Å)": "N 2.16 0.00 0.04; N 0.00 -2.16 0.04; N 0.00 2.16 0.04; N -2.16 0.00 0.04; N 0.00 0.00 2.22; Ta 2.20 0.00 -2.09; Ta 0.00 -2.20 -2.09; Ta 0.00 2.20 -2.09; Ta -2.20 0.00 -2.09; Ta 2.18 0.00 2.18; Ta 0.00 -2.18 2.18; Ta 0.00 2.18 2.18; Ta -2.18 0.00 2.18; Ta 2.18 -2.18 0.19; Ta 2.18 2.18 0.19; Ta -2.18 -2.18 0.19; Ta -2.18 2.18 0.19", "each Wyckoff site's energy over the lowest, with the quicker settings, eV": [["4c", 0.55], ["4e", 0.0]]}}, "added, as an interstitial": {"solution energy, eV": {"r²SCAN": 6.88, "PBEsol": 6.62, "RPBE": 6.63, "optB86b-vdW": 6.49}, "agreement": "r²SCAN, PBEsol, RPBE and optB86b-vdW put it from 6.49 to 6.88 eV, a spread of 6% of r²SCAN's value.", "in r²SCAN": {"form": "The guest lies off the sites, 1.62 Å from the nearest.", "guest's nearest atoms' distances, Å": {"N": [2.19, 2.19, 2.27], "Ta": [2.31, 2.31, 2.31, 2.72, 2.78, 2.79]}, "guest's Bader charge, e": 0.83, "guest's Bader volume, Å³": 9.0, "guest's moment, μB": 0.0, "relaxation volume, Å³": 16.5, "atoms around the guest (x y z from it, Å)": "N 0.56 1.52 1.47; N -1.52 -0.56 1.47; N -1.56 1.55 -0.58; Ta 0.73 2.04 -0.79; Ta -2.04 -0.73 -0.79; Ta 0.88 -0.89 1.94; Ta 0.52 -0.52 -2.62; Ta 2.68 -0.52 -0.56; Ta 0.52 -2.68 -0.56; Ta -1.61 1.61 1.75; N 2.81 1.68 -0.59; N -1.68 -2.81 -0.59; N 2.90 -0.58 1.57; N 0.58 -2.90 1.57; N 0.60 1.71 -2.83; N -1.71 -0.60 -2.83", "strain energy of the fixed cell, eV": 0.21}}}, "notes_on_the_results": {"doubts": ["In r²SCAN this ideal crystal would gain by forming vacancies at any chemical potentials, so a real one probably differs from it, and nothing is given for an equilibrium."]}, "run_times": ["r²SCAN relaxation of the perfect supercell, in our DFT code (112 atoms): 73 s on 16 vCPUs (AMD EPYC).", "r²SCAN single points at the full cutoff, on the fine mesh with a search for lower electronic states, and on the coarse mesh, in our DFT code, 4 runs (112 to 113 atoms): 1,028 to 3,863 s each on 16 vCPUs (AMD EPYC, Intel Xeon).", "single points in PBEsol, RPBE, optB86b-vdW, in our DFT code, 3 runs (112 to 113 atoms): 108 to 791 s each on 8 vCPUs (AMD EPYC, Intel Xeon).", "relaxations of a reference crystal or molecule in each functional, in our DFT code, 8 runs (1 to 7 atoms): 5 to 128 s each on 8 vCPUs (AMD EPYC).", "a search for single sites' forms with the learned potential PET-MAD-S 1.6, which only proposes structures (112 atoms): 213 s on 4 vCPUs (Intel Xeon).", "r²SCAN relaxations of one site, in our DFT code (112 atoms): 552 s on 8 vCPUs (Intel Xeon).", "r²SCAN single points at the full cutoff, on the fine mesh with a search for lower electronic states, and on the coarse mesh, in our DFT code, 2 runs (112 to 113 atoms): 1,211 to 1,350 s each on 32 vCPUs (AMD EPYC 9755, Intel Xeon).", "a search for forms and paths with the learned potential PET-MAD-S 1.6, which only proposes structures, 2 runs (113 atoms): 2,244 to 2,499 s each on 8 vCPUs (AMD EPYC, Intel Xeon).", "a stretch of the search for the lowest path, which is many r²SCAN relaxations and elastic bands, in our DFT code, 8 runs (113 atoms): 3 to 3,632 s each on 16 vCPUs (AMD EPYC, Intel Xeon).", "single points in HSE06, in our DFT code (113 atoms): 51 s on one H100."]}